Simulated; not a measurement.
{"subject": "Segregation of Ti to the Σ9 (221)[1-10] symmetric tilt boundary of Ir (fcc)", "series": ["Guests at the Σ9 (221)[1-10] symmetric tilt boundary of Ir (fcc), in which the guest changes", "Ti at the grain boundaries of Ir (fcc), in which the boundary changes", "Ti at the Σ9 (221)[1-10] symmetric tilt boundary of fcc metals, in which the host changes"], "method": "Plane-wave PAW r²SCAN, at a cutoff of 570 eV, with no spin–orbit coupling, zero-point energy or entropy. The periodic cell has 152 sites and one guest for every 0.89 nm² of the boundary, 9.8 Å from its images. Its size is fixed, and its second boundary, whose atoms are held, is 12.5 Å away. The learned potential PET-MAD proposed forms at the boundary from 21 starts. r²SCAN relaxed 6 of those forms, mostly the likeliest to be lowest. The perfect crystal, in a cell of 108 sites, was searched likewise. The starts had the guest both on sites and in holes, and an atom that it replaces goes to the perfect crystal. A guest beside a vacancy wasn't tried, and a large one may lie lower there. Relaxations ran to 0.015 eV/Å, looser than the program's default, on 4 k-points with a Gaussian smearing of 0.25 eV. Each energy is a single point on 28 k-points, at a smearing of 0.15 eV, with a search for lower electronic states, extrapolated to no smearing. In those the program solves a few k-points and interpolates to the rest, which isn't its default, and the search's trials take a coarser mesh. The other cells' meshes are about as dense. The other methods are such single points on r²SCAN's lowest structures, scaled to their own volume of Ir: PBEsol (330 eV, lengths × 0.9959) and RPBE (330 eV, lengths × 1.011). Neighbours are an element's atoms up to 1.25 times as far as its nearest. A segregation energy is a form's energy less that of the guest's lowest form in the perfect crystal, so a negative one means that the boundary binds it. Whether the guest would dissolve or precipitate isn't tested.", "known_errors": "In our tests on 14 cases in metals, twice the area moved the lowest segregation energy by 0.04 eV on average (6% of the mean size, and at most 0.20 eV), and the change in the work of separation by 0.05 eV on average (5% of the mean size, and at most 0.39 eV). Harder searches on other potentials found a form over 0.05 eV lower, in the bulk or at the boundary, in none of 40 random cases, and on the faces in 1 of 40.", "lab_check": "This sort missed its lab check, of segregation energies in metals. Differences between guests' enthalpies in one metal were off by 0.43 eV, or 139% of their measured size. The median of three of our higher-energy boundaries stood for a polycrystal. Ours is the lowest site's energy at 0 K, while a measurement is made hot, and averages over many sites.", "clean_boundary": {"method": "r²SCAN", "crystal": "fcc", "sigma": 9, "disorientation_deg": 38.94, "energy_J_m2": 1.286, "excess_volume_A": 0.3, "work_of_separation_J_m2": 4.45, "roomiest_hole_radius_A": 2.12, "roomiest_hole_radius_in_the_bulk_A": 1.92, "repeat_in_coincidence_cells": 1, "found_by": "A search of 1,811 trials on interatomic potentials, ranked by the learned PET-MAD, varied the grains' slide, the boundary's number of atoms and its repeat, at the crystal's composition. r²SCAN relaxed the lowest candidates, and this is the lowest of those that ended soundly, or the simplest that ties with it."}, "in_the_perfect_crystal": [{"form": "in place of Ir", "r²SCAN": {"site_without_the_guest": {"neighbours": "12 Ir at a mean 2.72 Å", "Voronoi_volume_A3": 14.2}, "guest_to_neighbours_A": {"Ir": [2.7, 2.7, 2.7, 2.7, 2.7, 2.7, 2.7, 2.71, 2.71, 2.71, 2.71, 2.71]}, "guest_Voronoi_volume_A3": 14.0, "largest_move_of_the_host_A": 0.03, "guest_Bader_charge_e": 1.62}}], "at_the_boundary": [{"form": "in place of Ir, 3.7 Å from the plane", "such_places_per_nm2": 9.02, "r²SCAN": {"site_without_the_guest": {"neighbours": "12 Ir at a mean 2.72 Å", "Voronoi_volume_A3": 14.2}, "guest_to_neighbours_A": {"Ir": [2.62, 2.69, 2.69, 2.7, 2.7, 2.71, 2.71, 2.71, 2.71, 2.77, 2.77, 2.78]}, "guest_Voronoi_volume_A3": 14.1, "largest_move_of_the_host_A": 0.03, "guest_Bader_charge_e": 1.63, "segregation_energy_eV": -0.23}}, {"form": "in place of Ir, 1.2 Å from the plane (the roomiest site)", "such_places_per_nm2": 9.02, "r²SCAN": {"site_without_the_guest": {"neighbours": "10 Ir at a mean 2.68 Å", "Voronoi_volume_A3": 15.4}, "guest_to_neighbours_A": {"Ir": [2.53, 2.57, 2.57, 2.75, 2.75, 2.76, 2.77, 2.86, 2.87, 2.87, 3.1]}, "guest_Voronoi_volume_A3": 15.8, "largest_move_of_the_host_A": 0.06, "guest_Bader_charge_e": 1.61, "segregation_energy_eV": 0.06}}, {"form": "in place of Ir, 3.0 Å from the plane (the tightest site)", "such_places_per_nm2": 9.02, "r²SCAN": {"site_without_the_guest": {"neighbours": "12 Ir at a mean 2.71 Å", "Voronoi_volume_A3": 14.0}, "guest_to_neighbours_A": {"Ir": [2.64, 2.66, 2.66, 2.68, 2.68, 2.69, 2.71, 2.71, 2.72, 2.72, 2.73, 2.73]}, "guest_Voronoi_volume_A3": 13.8, "largest_move_of_the_host_A": 0.03, "guest_Bader_charge_e": 1.6, "segregation_energy_eV": 0.12}}, {"form": "in place of Ir, 1.7 Å from the plane", "such_places_per_nm2": 9.02, "r²SCAN": {"site_without_the_guest": {"neighbours": "11 Ir at a mean 2.72 Å", "Voronoi_volume_A3": 15.1}, "guest_to_neighbours_A": {"Ir": [2.65, 2.65, 2.66, 2.66, 2.73, 2.73, 2.74, 2.77, 2.77, 2.82, 2.82, 3.27]}, "guest_Voronoi_volume_A3": 15.1, "largest_move_of_the_host_A": 0.07, "guest_Bader_charge_e": 1.61, "segregation_energy_eV": 0.21}}, {"form": "in place of Ir, 2.4 Å from the plane", "such_places_per_nm2": 9.02, "r²SCAN": {"site_without_the_guest": {"neighbours": "11 Ir at a mean 2.71 Å", "Voronoi_volume_A3": 15.1}, "guest_to_neighbours_A": {"Ir": [2.66, 2.66, 2.68, 2.68, 2.73, 2.73, 2.73, 2.74, 2.74, 2.75, 2.82]}, "guest_Voronoi_volume_A3": 15.2, "largest_move_of_the_host_A": 0.07, "guest_Bader_charge_e": 1.62, "segregation_energy_eV": 0.29}}, {"form": "in place of Ir, 0.6 Å from the plane", "such_places_per_nm2": 9.02, "r²SCAN": {"site_without_the_guest": {"neighbours": "10 Ir at a mean 2.67 Å", "Voronoi_volume_A3": 14.9}, "guest_to_neighbours_A": {"Ir": [2.51, 2.65, 2.65, 2.66, 2.67, 2.68, 2.69, 2.69, 2.75, 2.75]}, "guest_Voronoi_volume_A3": 14.9, "largest_move_of_the_host_A": 0.07, "guest_Bader_charge_e": 1.58, "segregation_energy_eV": 0.58}}], "lowest_form": {"segregation_energy_eV": {"r²SCAN": -0.23, "PBEsol": -0.21, "RPBE": -0.21}, "agreement": "The methods agree on the sign. In r²SCAN, PBEsol and RPBE the boundary binds the guest. They span 0.02 eV, or 9% of the largest."}, "cohesion": {"method": "The cell is parted at the weakest cut that was found for the clean boundary (others may be as weak) by 13 Å of vacuum, with a dipole correction, and relaxed. The change in the work of separation is the guest's energy on the faces less that in its lowest form at the boundary (Rice and Wang's measure), so a positive one strengthens it and a negative one embrittles it. This is ideal brittle parting, with no plasticity, and it matters only as far as the guest gathers there. r²SCAN relaxed 3 of the potential's forms on the faces.", "lab_check": "This sort passed its lab check, of the sign of a guest's effect on cohesion in metals. Most of those measurements are loose, and the size of the change is unchecked.", "with_the_guest_in_its_lowest_form_on_or_just_under_either_face": {"form": "in place of Ir, 2.4 Å beneath the outermost plane of a face", "r²SCAN": {"site_without_the_guest": {"neighbours": "12 Ir at a mean 2.71 Å", "Voronoi_volume_A3": 14.0}, "guest_to_neighbours_A": {"Ir": [2.52, 2.63, 2.63, 2.69, 2.69, 2.72, 2.72, 2.74, 2.75, 2.75, 2.75, 2.75]}, "guest_Voronoi_volume_A3": 13.8, "largest_move_of_the_host_A": 0.03, "guest_Bader_charge_e": 1.63, "change_in_work_function_eV": -0.01, "segregation_energy_eV": -0.58}, "change_in_work_of_separation_eV_per_guest": {"r²SCAN": -0.35, "PBEsol": -0.32, "RPBE": -0.31}, "at_this_coverage": {"r²SCAN": {"J_m2": -0.06, "percent_of_the_clean_work": -1.4}}, "agreement": "The methods agree on the sign. In r²SCAN, PBEsol and RPBE it lowers the work of separation of the boundary. They span 0.04 eV, or 11% of the largest."}, "with_the_guest_left_where_that_cut_finds_it": "That cut misses the guest, which stays 3.0 Å under a face."}, "structure": {"about": "The lowest form at the boundary, relaxed in r²SCAN, in Å, from the guest outwards. The boundary is normal to z.", "cell": [[5.438, 8.156, 0.0], [-5.438, 8.156, 0.0], [0.0, 0.0, 24.958]], "atoms": "Ti 0.00 0.00 0.00; Ir 0.00 0.96 2.44; Ir -1.34 -2.22 -0.71; Ir 1.35 -2.22 -0.72; Ir -1.35 -1.40 1.87; Ir 1.36 -1.40 1.87; Ir -2.71 0.02 -0.09; Ir 2.71 0.02 -0.09; Ir -1.35 2.29 0.53; Ir 1.35 2.29 0.53; Ir -1.35 1.36 -2.00; Ir 1.36 1.37 -2.00; Ir 0.00 -0.87 -2.64; Ir -2.71 0.97 2.42; Ir 2.71 0.97 2.42; Ir 0.00 -3.59 1.18; Ir -2.71 -0.88 -2.64; Ir 2.71 -0.88 -2.64; Ir 0.00 3.65 -1.38; Ir 0.00 -0.93 4.13; Ir -1.36 3.15 3.04; Ir 1.36 3.15 3.04; Ir -2.71 -3.58 1.19; Ir 2.71 -3.59 1.19; Ir -4.08 -1.38 1.88; Ir 4.08 -1.38 1.88; Ir 0.00 4.56 1.18; Ir 0.00 -4.50 -1.38; Ir -1.35 -3.12 -3.28; Ir 1.36 -3.12 -3.28; Ir -2.71 3.63 -1.39; Ir 2.71 3.63 -1.39; Ir -4.07 1.36 -2.01; Ir 4.08 1.36 -2.01; Ir 0.00 2.74 -3.91; Ir -1.36 0.48 -4.58; Ir 1.36 0.48 -4.58; Ir -2.72 -0.91 4.14; Ir 2.72 -0.91 4.14; Ir 0.00 -1.77 -5.22; Ir -2.73 2.76 -3.93; Ir 2.73 2.76 -3.93; Ir 1.36 -3.10 4.75; Ir -1.36 -3.10 4.75; Ir 0.00 2.73 5.32; Ir -1.36 -5.01 3.04; Ir 1.36 -5.01 3.04; Ir -1.36 -5.86 0.53; Ir 1.37 -5.86 0.53; Ir -1.36 5.92 -0.71; Ir 1.37 5.92 -0.71; Ir -2.72 -1.77 -5.21; Ir 2.72 -1.77 -5.21; Ir -4.08 0.48 -4.58; Ir 4.08 0.48 -4.58; Ir 1.36 5.03 -3.28; Ir -1.36 5.03 -3.28; Ir 1.36 0.50 5.99; Ir -1.36 0.50 5.99; Ir 2.72 2.72 5.31; Ir -2.72 2.72 5.31; Ir 0.00 -5.40 -3.91; Ir 0.00 1.84 -6.48; Ir 0.00 -1.77 6.64; Ir -1.36 5.06 4.75; Ir 1.36 5.06 4.75; Ir -1.36 -4.05 -5.83; Ir 1.37 -4.05 -5.83; Ir -1.36 4.11 -5.83; Ir 1.36 4.11 -5.83; Ir -4.08 0.50 6.00; Ir 4.08 0.50 6.00; Ir -2.72 1.84 -6.49; Ir 2.72 1.84 -6.49; Ir -1.36 -0.38 -7.16; Ir 1.36 -0.38 -7.16; Ir 2.72 -1.77 6.65; Ir -2.72 -1.77 6.65; Ir 0.00 -7.19 2.41; Ir 0.00 -5.44 5.31; Ir 0.00 7.28 -2.64; Ir 0.00 1.86 7.90; Ir 0.00 -8.14 -0.08; Ir 0.00 -2.71 -7.72; Ir 0.00 6.38 -5.21; Ir -4.08 -0.38 -7.16; Ir 4.08 -0.38 -7.16; Ir 0.00 7.24 4.14; Ir -1.36 -4.05 7.27; Ir 1.36 -4.05 7.27; Ir 1.36 4.11 7.27; Ir -1.36 4.11 7.27; Ir -2.72 1.85 7.90; Ir 2.72 1.85 7.90; Ir -2.72 -2.71 -7.72; Ir 2.72 -2.71 -7.72; Ir -1.36 -0.41 8.57; Ir 1.36 -0.41 8.57; Ir 0.00 -6.31 -6.49; Ir -1.36 3.26 -8.34; Ir 1.36 3.26 -8.34; Ir 0.00 6.39 6.65; Ir 0.00 5.44 -7.72; Ir 0.00 -0.81 -9.43; Ir -4.08 -0.41 8.57; Ir 4.08 -0.41 8.57; Ir 0.00 -2.70 9.19; Ir -1.36 -4.89 -8.34; Ir 1.36 -4.89 -8.34; Ir -2.72 -0.81 -9.43; Ir 2.72 -0.81 -9.43; Ir 2.72 -2.70 9.19; Ir -2.72 -2.70 9.19; Ir 0.00 -6.30 7.89; Ir -1.36 1.37 -10.05; Ir 1.36 1.37 -10.05; Ir -1.36 3.21 9.83; Ir 1.36 3.21 9.83; Ir 0.00 0.96 10.47; Ir 0.00 5.46 9.19; Ir -2.72 0.96 10.47; Ir 2.72 0.96 10.47; Ir -4.08 1.37 -10.05; Ir 4.08 1.37 -10.05; Ir -1.36 -4.95 9.83; Ir 1.36 -4.95 9.83; Ir 0.00 3.70 -10.61; Ir -1.36 -1.32 11.10; Ir 1.36 -1.32 11.09; Ir 0.00 -4.46 -10.61; Ir -2.72 3.70 -10.61; Ir 2.72 3.70 -10.61; Ir -1.36 -2.23 -11.29; Ir 1.36 -2.23 -11.29; Ir -4.08 -1.32 11.09; Ir 4.08 -1.32 11.09; Ir 0.00 0.03 -11.94; Ir 0.00 7.34 -9.43; Ir -2.72 0.03 -11.94; Ir 2.72 0.03 -11.94; Ir 0.00 -3.59 11.76; Ir -2.72 -3.59 11.77; Ir 2.72 -3.59 11.77; Ir 0.00 4.57 11.77; Ir -1.36 2.31 12.39; Ir 1.36 2.31 12.39; Ir 0.00 -7.19 10.47; Ir -1.36 5.93 -11.29; Ir 1.36 5.93 -11.29; Ir 1.36 -5.85 12.39; Ir -1.36 -5.85 12.39; Ir 0.00 -8.12 -11.94"}, "run_times": ["relaxations with the learned potential PET-MAD, which propose the guest's sites, 3 runs (108 to 152 atoms): 124 to 280 s each on 16 vCPUs (AMD EPYC, Intel Xeon).", "r²SCAN relaxation, 4 runs (108 to 109 atoms): 135 to 568 s each on 8 vCPUs (AMD EPYC).", "r²SCAN single point, with a search for lower electronic states, in the DFT code, 8 runs (108 to 152 atoms): 302 to 4,046 s each on 16 vCPUs (AMD EPYC, Intel Xeon).", "r²SCAN single point, with a search for lower electronic states, in the DFT code, 2 runs (108 to 152 atoms): 42 to 83 s each on one H200.", "PBEsol stresses of the perfect crystal, for its lattice, in the DFT code (1 atoms): 5 s on 16 vCPUs (AMD EPYC).", "PBEsol single point, with a search for lower electronic states, in the DFT code, 2 runs (108 atoms): 139 to 231 s each on 8 vCPUs (AMD EPYC).", "RPBE stresses of the perfect crystal, for its lattice, in the DFT code (1 atoms): 5 s on 16 vCPUs (AMD EPYC).", "RPBE single point, with a search for lower electronic states, in the DFT code, 2 runs (108 atoms): 145 to 253 s each on 8 vCPUs (AMD EPYC).", "r²SCAN relaxation, 2 runs (152 atoms): 17 to 19 s each on one H200.", "r²SCAN relaxation, 11 runs (152 atoms): 222 to 644 s each on 16 vCPUs (AMD EPYC, AMD EPYC 9755, Intel Xeon).", "PBEsol single point, with a search for lower electronic states, in the DFT code, 3 runs (152 atoms): 500 to 648 s each on 16 vCPUs (Intel Xeon).", "PBEsol single point, with a search for lower electronic states, in the DFT code, 2 runs (152 atoms): 29 to 31 s each on one H200.", "RPBE single point, with a search for lower electronic states, in the DFT code, 3 runs (152 atoms): 607 to 1,608 s each on 16 vCPUs (Intel Xeon).", "RPBE single point, with a search for lower electronic states, in the DFT code, 2 runs (152 atoms): 24 to 31 s each on one H200.", "r²SCAN single point, with a search for lower electronic states, in the DFT code, 2 runs (152 atoms): 89 to 99 s each on one H100."]}